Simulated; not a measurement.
{"formula": "LiBa2OsN4", "space_group": "P2_1/m", "property": "magnetic ground state among collinear orders", "method": {"name": "r²SCAN", "program": "dft", "known_error": "On metals with no moment on V to Ni or in an f shell in our tests, it told rightly whether a magnet has a net moment or is an antiferromagnet in 4 of 7, gave moments to 7 of 18 that have no magnetic order, and made weak magnets' moments several times too large. Its competing phases and elements may have used any of our builds. Put on one zero, their energies agreed within 0.13 meV per atom in nine of ten, but about one magnetic run in fifty ended in another state."}, "notes": ["The moments are spins alone, and a site's is that within a sphere whose radius is about 0.4 of its atom's shortest bond.", "A label such as N2 counts that element's sites, in the structure's order.", "The values with spin–orbit coupling rest on a further run, with no atom moved and the spins started along c. All the others leave it out."], "caution": "Some of these results are doubtful; see the notes after them.", "values": {"magnetic_order": "antiferromagnetic", "kind_of_order_is_decided_in_this_method": true, "net_moment_μB_per_formula_unit": 0.0, "site_moments_μB": {"Os": [0.18, -0.18], "N2": [0.04, -0.04], "N3": [0.03, -0.03]}, "with_spin_orbit": {"sizes_of_spin_moments_μB": {"Os": 0.16}}, "without_it_on_the_same_k_points": {"sizes_of_spin_moments_μB": {"Os": 0.17}}, "list_of_orders": [{"order": "the ground state's order (spins opposed in all of the Os–Os pairs at 5.22 Å and all at 5.69 Å)", "energy_meV_per_magnetic_atom": -6.0}, {"order": "spins opposed in none of the Os–Os pairs at 5.22 Å and all at 5.69 Å", "energy_meV_per_magnetic_atom": -5.6}, {"order": "parallel spins (0.1 μB on Os)", "energy_meV_per_magnetic_atom": 0}, {"order": "no moments", "energy_meV_per_magnetic_atom": 8.6}]}, "structure": {"cell": {"a": 6.547, "b": 5.96, "c": 7.501, "beta": 109.95}, "sites": [["Li", "2e", 0.1484, 0.25, 0.3625], ["Ba", "2e", 0.6912, 0.25, 0.4196], ["Ba", "2e", 0.7655, 0.25, 0.9419], ["Os", "2e", 0.212, 0.25, 0.7901], ["N", "2e", 0.3751, 0.25, 0.037], ["N", "2e", 0.378, 0.25, 0.6337], ["N", "4f", 0.0365, 0.0053, 0.7374]], "relaxed_in": "r²SCAN", "starting_structure": "a guess, made by putting other elements into another crystal's structure, and relaxing or resizing it with learned potentials"}, "ground_state": {"method": "r²SCAN", "program": "dft", "energy_above_hull_meV_per_atom": 0}, "notes_on_the_results": {"notes": ["By their coarse meshes of k-points, the list's energies can be several meV off.", "Spins are parallel out to 4.99 Å, and opposed in all of the Os–Os pairs at 5.22 Å and in all at 5.70 Å. The spins form (100) layers 2.6 to 3.5 Å apart, two up and two down. Only some starts reach its moments, and DFT often gives such a metal moments that the real one lacks, so this one's may not be real.", "This is the lowest state found from 13 collinear starts. The list's distances and energies, per Os, are from rougher runs with fewer k-points, on the structure relaxed from parallel spins. With the two compared states relaxed and with the full k-points, this state lies 5.9 meV per Os below parallel spins."]}}